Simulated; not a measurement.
{"formula": "Sc4Ir3Zn", "space_group": "R-3m", "property": "plasma frequency and Fermi velocity", "method": {"name": "r²SCAN", "program": "The DFT code and BoltzTraP2 26.3.1", "known_error": "In our tests on 28 metals, its plasma frequencies missed the measured ones by 13% in the median and were mostly too high, most of all in the magnets Fe and FeSn, at 1.7 and 2.6 times the measured."}, "notes": ["BoltzTraP2 interpolated the bands from 396 irreducible k-points. The sums over the Fermi surface are at 300 K, without spin–orbit coupling. The plasma frequency is Drude's, unscreened. All electrons are taken to have one mean free path λ, which isn't calculated. Correlations that make electrons heavier are left out."], "caution": "The crystal's structure or ground state is in some doubt; see the notes after the results.", "structure": {"cell": {"a": 4.565, "c": 22.512}, "sites": [["Sc", "6c", 0, 0, 0.1231], ["Sc", "6c", 0, 0, 0.3735], ["Ir", "3a", 0, 0, 0], ["Ir", "6c", 0, 0, 0.2489], ["Zn", "3b", 0, 0, 0.5]], "relaxed_in": "r²SCAN", "starting_structure": "a guess, made by putting other elements into another crystal's structure, and relaxing or resizing it with learned potentials"}, "values": {"plasma_frequency_eV": 3.83, "rms_fermi_velocity_1e5_m_per_s": 5.4, "resistivity_times_mean_free_path_1e-16_ohm_m2": 19.2, "lowest_plasma_frequency_eV": 3.69, "highest_plasma_frequency_eV": 3.9, "resistivity_times_mean_free_path_along_best_axis_1e-16_ohm_m2": 18.9, "resistivity_times_mean_free_path_along_worst_axis_1e-16_ohm_m2": 19.8}, "ground_state": {"method": "r²SCAN", "program": "dft", "energy_above_hull_meV_per_atom": 0, "magnetic_order": "none"}, "notes_on_the_results": {"notes": ["The plasma frequency is 3.90 eV in the ab plane and 3.69 along c, with a root mean square of 3.83. On their own k-mesh, these sums have 0.33 states per eV and atom at the Fermi level.", "The resistivity times λ is 18.9 × 10⁻¹⁶ Ω m² in the ab plane and 19.8 along c, with a harmonic mean of 19.2.", "The remaining notes are on the crystal's structure and ground state.", "Learned potentials relaxed some other structures of this formula and put them higher, and DFT didn't calculate them, so one may still be lower."]}, "run_times": {"this_property": ["r²SCAN single point with band energies (8 atoms, 392 k-points, bands at 58 k-points): 15 s on 4 vCPUs (AMD EPYC).", "r²SCAN single point with band energies, 4 runs (8 atoms, 392 k-points): from 8 s (bands at 169 k-points) to 15 s (bands at 320 k-points) on 16 vCPUs (AMD EPYC), summing to 44 s.", "BoltzTraP2, band interpolation and Boltzmann transport, 3 runs (8 atoms, 3 bands): from 3 s (58 irreducible k-points) to 4 s (396 irreducible k-points) on 4 vCPUs (AMD EPYC), summing to 10 s.", "Together these used 13 vCPU-minutes."]}}